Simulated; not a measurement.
{"formula": "Ti3Ni5", "space_group": "Ibam", "property": "plasma frequency and Fermi velocity", "method": {"name": "r²SCAN", "program": "The DFT code and BoltzTraP2 26.3.1", "known_error": "In our tests on 28 metals, its plasma frequencies missed the measured ones by 13% in the median and were mostly too high, most of all in the magnets Fe and FeSn, at 1.7 and 2.6 times the measured."}, "notes": ["BoltzTraP2 interpolated the bands from 450 irreducible k-points. The sums over the Fermi surface are at 300 K, without spin–orbit coupling. The plasma frequency is Drude's, unscreened. All electrons are taken to have one mean free path λ, which isn't calculated. Correlations that make electrons heavier are left out."], "structure": {"cell": {"a": 5.04, "b": 10.153, "c": 7.748}, "sites": [["Ti", "4a", 0, 0, 0.25], ["Ti", "8j", 0.2031, 0.3537, 0], ["Ni", "4b", 0.5, 0, 0.25], ["Ni", "8g", 0, 0.2497, 0.25], ["Ni", "8j", 0.2142, 0.1078, 0]], "relaxed_in": "r²SCAN", "starting_structure": "a guess, made by putting other elements into another crystal's structure, and relaxing or resizing it with learned potentials"}, "values": {"plasma_frequency_eV": 2.49, "rms_fermi_velocity_1e5_m_per_s": 2.24, "resistivity_times_mean_free_path_1e-16_ohm_m2": 19.0, "lowest_plasma_frequency_eV": 2.14, "highest_plasma_frequency_eV": 3.0, "resistivity_times_mean_free_path_along_best_axis_1e-16_ohm_m2": 12.8, "resistivity_times_mean_free_path_along_worst_axis_1e-16_ohm_m2": 26.3}, "ground_state": {"method": "r²SCAN", "program": "dft", "energy_above_hull_meV_per_atom": 42, "magnetic_order": "none"}, "notes_on_the_results": {"notes": ["The plasma frequency is 3.00 eV along a, 2.24 along b and 2.14 along c, with a root mean square of 2.49. On their own k-mesh, these sums have 0.58 states per eV and atom at the Fermi level.", "The resistivity times λ is 12.8 × 10⁻¹⁶ Ω m² along a, 23.8 along b and 26.3 along c, with a harmonic mean of 19.0.", "The remaining notes are on the crystal's structure and ground state.", "Another structure of this formula, one built by analogy with a form of Ti₃Pd₅, in space group P4/mmm, lies 11 meV per atom below the crystal."]}, "run_times": {"this_property": ["r²SCAN single point with band energies, 5 runs (16 atoms, 256 k-points): from 16 s (bands at 71 k-points) to 45 s (bands at 320 k-points) on 16 vCPUs (Intel Xeon), summing to 2.8 min.", "BoltzTraP2, band interpolation and Boltzmann transport, 3 runs (16 atoms, 10 bands): from 4 s (71 irreducible k-points) to 5 s (450 irreducible k-points) on 4 vCPUs (Intel Xeon), summing to 13 s.", "Together these used 45 vCPU-minutes."]}}